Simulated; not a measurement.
{"series": "Ta clusters on β-Si₃N₄(10-10) with 4.5 NH₂ and 4.5 NH per nm²", "what_changes": "the number of atoms", "about": "These values are gathered from the members' own records, and the series may have further members that aren't given here. A pair of members is compared in the methods that have both. The methods disagree on it if two put it in opposite orders, each by more than any stated margin, and it's otherwise too close to tell if one is within that margin. Signs are counted likewise. A percentage is null where the mean size is within the margin. Agreement between methods doesn't show that they're right.", "quantities": [{"quantity": "heaped less flat, for the whole cluster (positive if flat is lower), in eV", "methods_and_checks": ["Slab DFT in our DFT code, on the lowest flat and heaped clusters that a search with learned potentials and DFT found. Each semilocal method relaxed those, and any hybrid's or VASP's values are single points. A positive binding is a gain. One that breaks or much stretches a bond of the slab counts as reacted, and is used only where no other was found, or where most clusters react. A cluster is heaped if an atom sits on top of others, or stands over 1.2 Å above one and clearly further from the slab, so an upright one counts. Any other is called flat, and can be tilted, puckered or even three-dimensional. Either may be a saddle. This method missed our own marks against measurements. In r²SCAN+rVV10, dimers' binding on metals had a median error of 47% (0.09 eV; always guessing the measured median gives 34%), too strong in 6 of 14, with the right sign in 10 of 11 changes over 0.1 eV. Lone atoms' binding, nearly all on metals, had a median error of 26% (0.53 eV; always guessing the measured median gives 15%), too strong in 21 of 26, with the right sign in 48 of 62 changes over 0.1 eV. Whether the flat cluster of six is the lower gave the observed wetting in 50 of 59 pairs, and wrongly said 'wets' in 9 and 'does not wet' in 0, while guessing that metals alone are wetted gets 50. No nitride, silica or passivated face was among these. The search can miss a form's lowest cluster, and the slab, its mesh or a sheet's cell can be too small. A search of twice the effort from another seed, on 25 random pairs whose surface mostly stays intact, ended over 0.1 eV lower for 8 of 129 structures and as much higher for 1 (by at most 1.2 eV, or 11% of that one's binding against free atoms). It found 6 forms that the first hadn't, and missed 3. With a denser mesh (and a metal one layer thicker) or a wider sheet, the binding per atom of 12 clusters of four against free atoms moved by at most 0.09 eV (2%). Heaped less flat moved by at most 0.11 eV (10% of its mean size), but for one case whose new search missed the lowest heap, by 2.0 eV."], "members": [{"member": "2 atoms", "note": "Its flat form's atoms differ in height by 1.4 Å, so that form isn't a level layer. A reacted structure lies 1.6 eV lower in r²SCAN+rVV10. Its own record lists doubts.", "r²SCAN+rVV10": -0.21, "PBEsol": -0.29, "rev-vdW-DF2": -0.3, "HSE06+D3(BJ)": -0.36}, {"member": "3 atoms", "note": "Its flat form's atoms differ in height by 1.6 Å, so that form isn't a level layer. A reacted structure lies 1.7 eV lower in r²SCAN+rVV10. Its own record lists doubts.", "r²SCAN+rVV10": 0.79, "PBEsol": 1.13, "rev-vdW-DF2": 0.9}, {"member": "4 atoms", "note": "Its flat form's atoms differ in height by 1.2 Å, so that form isn't a level layer. A reacted structure lies 1.9 eV lower in r²SCAN+rVV10. Its own record lists doubts.", "r²SCAN+rVV10": -1.23, "rev-vdW-DF2": -1.35, "HSE06+D3(BJ)": -1.3}, {"member": "6 atoms", "note": "Its flat form's atoms differ in height by 1.5 Å, so that form isn't a level layer. A reacted structure lies 2.6 eV lower in r²SCAN+rVV10. Its own record lists doubts.", "r²SCAN+rVV10": -4.84, "rev-vdW-DF2": -4.69, "HSE06+D3(BJ)": -4.87}], "agreement": {"margin": 0.05, "all methods": {"on_each_member's_sign": {"agree": 4, "disagree": 0}, "on_each_pair's_order": {"agree": 6, "disagree": 0}}, "rev-vdW-DF2 against r²SCAN+rVV10": {"on_each_member's_sign": {"agree": 4, "disagree": 0}, "on_each_pair's_order": {"agree": 6, "disagree": 0}, "mean_difference": 0.0125, "mean_absolute_difference_as_percent_of_the_mean_size": 6.6, "mean_absolute_difference_in_changes_between_members_as_percent_of_their_mean_size": 5.6}, "HSE06+D3(BJ) against r²SCAN+rVV10": {"on_each_member's_sign": {"agree": 3, "disagree": 0}, "on_each_pair's_order": {"agree": 3, "disagree": 0}, "mean_difference": -0.0833, "mean_absolute_difference_as_percent_of_the_mean_size": 4.0, "mean_absolute_difference_in_changes_between_members_as_percent_of_their_mean_size": 2.6}, "PBEsol against r²SCAN+rVV10": {"on_each_member's_sign": {"agree": 2, "disagree": 0}, "on_each_pair's_order": {"agree": 1, "disagree": 0}, "mean_difference": 0.13, "mean_absolute_difference_as_percent_of_the_mean_size": 42.0, "mean_absolute_difference_in_changes_between_members_as_percent_of_their_mean_size": 42.0}}}, {"quantity": "binding of the last atom, against a lone adatom, in eV", "methods_and_checks": ["Slab DFT in our DFT code, on the lowest flat and heaped clusters that a search with learned potentials and DFT found. Each semilocal method relaxed those, and any hybrid's or VASP's values are single points. A positive binding is a gain. One that breaks or much stretches a bond of the slab counts as reacted, and is used only where no other was found, or where most clusters react. A cluster is heaped if an atom sits on top of others, or stands over 1.2 Å above one and clearly further from the slab, so an upright one counts. Any other is called flat, and can be tilted, puckered or even three-dimensional. Either may be a saddle. This method missed our own marks against measurements. In r²SCAN+rVV10, dimers' binding on metals had a median error of 47% (0.09 eV; always guessing the measured median gives 34%), too strong in 6 of 14, with the right sign in 10 of 11 changes over 0.1 eV. Lone atoms' binding, nearly all on metals, had a median error of 26% (0.53 eV; always guessing the measured median gives 15%), too strong in 21 of 26, with the right sign in 48 of 62 changes over 0.1 eV. Whether the flat cluster of six is the lower gave the observed wetting in 50 of 59 pairs, and wrongly said 'wets' in 9 and 'does not wet' in 0, while guessing that metals alone are wetted gets 50. No nitride, silica or passivated face was among these. The search can miss a form's lowest cluster, and the slab, its mesh or a sheet's cell can be too small. A search of twice the effort from another seed, on 25 random pairs whose surface mostly stays intact, ended over 0.1 eV lower for 8 of 129 structures and as much higher for 1 (by at most 1.2 eV, or 11% of that one's binding against free atoms). It found 6 forms that the first hadn't, and missed 3. With a denser mesh (and a metal one layer thicker) or a wider sheet, the binding per atom of 12 clusters of four against free atoms moved by at most 0.09 eV (2%). Heaped less flat moved by at most 0.11 eV (10% of its mean size), but for one case whose new search missed the lowest heap, by 2.0 eV."], "members": [{"member": "2 atoms", "note": "Its flat form's atoms differ in height by 1.4 Å, so that form isn't a level layer. A reacted structure lies 1.6 eV lower in r²SCAN+rVV10. Its own record lists doubts.", "r²SCAN+rVV10": 3.1, "PBEsol": 4.16, "rev-vdW-DF2": 3.66, "HSE06+D3(BJ)": 3.07}, {"member": "3 atoms", "note": "Its flat form's atoms differ in height by 1.6 Å, so that form isn't a level layer. A reacted structure lies 1.7 eV lower in r²SCAN+rVV10. Its own record lists doubts.", "r²SCAN+rVV10": 4.58, "PBEsol": 5.4, "rev-vdW-DF2": 4.88}, {"member": "4 atoms", "note": "Its flat form's atoms differ in height by 1.2 Å, so that form isn't a level layer. A reacted structure lies 1.9 eV lower in r²SCAN+rVV10. Its own record lists doubts.", "r²SCAN+rVV10": 4.25, "rev-vdW-DF2": 4.52}, {"member": "5 atoms", "note": "Its flat form's atoms differ in height by 1.7 Å, so that form isn't a level layer. A reacted structure lies 1.5 eV lower in r²SCAN+rVV10. Its own record lists doubts.", "r²SCAN+rVV10": 4.86, "rev-vdW-DF2": 5.03}, {"member": "6 atoms", "note": "Its flat form's atoms differ in height by 1.5 Å, so that form isn't a level layer. A reacted structure lies 2.6 eV lower in r²SCAN+rVV10. Its own record lists doubts.", "r²SCAN+rVV10": 4.34, "rev-vdW-DF2": 4.57}], "agreement": {"margin": 0.05, "all methods": {"on_each_member's_sign": {"agree": 5, "disagree": 0}, "on_each_pair's_order": {"agree": 9, "disagree": 0, "too_close_to_tell": 1}}, "rev-vdW-DF2 against r²SCAN+rVV10": {"on_each_member's_sign": {"agree": 5, "disagree": 0}, "on_each_pair's_order": {"agree": 9, "disagree": 0, "too_close_to_tell": 1}, "mean_difference": 0.306, "mean_absolute_difference_as_percent_of_the_mean_size": 7.2, "mean_absolute_difference_in_changes_between_members_as_percent_of_their_mean_size": 22.1}, "PBEsol against r²SCAN+rVV10": {"on_each_member's_sign": {"agree": 2, "disagree": 0}, "on_each_pair's_order": {"agree": 1, "disagree": 0}, "mean_difference": 0.94, "mean_absolute_difference_as_percent_of_the_mean_size": 24.5, "mean_absolute_difference_in_changes_between_members_as_percent_of_their_mean_size": 16.2}}}, {"quantity": "energy per atom over the bulk metal, in eV", "methods_and_checks": ["Slab DFT in our DFT code, on the lowest flat and heaped clusters that a search with learned potentials and DFT found. Each semilocal method relaxed those, and any hybrid's or VASP's values are single points. A positive binding is a gain. One that breaks or much stretches a bond of the slab counts as reacted, and is used only where no other was found, or where most clusters react. A cluster is heaped if an atom sits on top of others, or stands over 1.2 Å above one and clearly further from the slab, so an upright one counts. Any other is called flat, and can be tilted, puckered or even three-dimensional. Either may be a saddle. This method missed our own marks against measurements. In r²SCAN+rVV10, dimers' binding on metals had a median error of 47% (0.09 eV; always guessing the measured median gives 34%), too strong in 6 of 14, with the right sign in 10 of 11 changes over 0.1 eV. Lone atoms' binding, nearly all on metals, had a median error of 26% (0.53 eV; always guessing the measured median gives 15%), too strong in 21 of 26, with the right sign in 48 of 62 changes over 0.1 eV. Whether the flat cluster of six is the lower gave the observed wetting in 50 of 59 pairs, and wrongly said 'wets' in 9 and 'does not wet' in 0, while guessing that metals alone are wetted gets 50. No nitride, silica or passivated face was among these. The search can miss a form's lowest cluster, and the slab, its mesh or a sheet's cell can be too small. A search of twice the effort from another seed, on 25 random pairs whose surface mostly stays intact, ended over 0.1 eV lower for 8 of 129 structures and as much higher for 1 (by at most 1.2 eV, or 11% of that one's binding against free atoms). It found 6 forms that the first hadn't, and missed 3. With a denser mesh (and a metal one layer thicker) or a wider sheet, the binding per atom of 12 clusters of four against free atoms moved by at most 0.09 eV (2%). Heaped less flat moved by at most 0.11 eV (10% of its mean size), but for one case whose new search missed the lowest heap, by 2.0 eV."], "members": [{"member": "2 atoms", "note": "Its flat form's atoms differ in height by 1.4 Å, so that form isn't a level layer. A reacted structure lies 1.6 eV lower in r²SCAN+rVV10. Its own record lists doubts.", "r²SCAN+rVV10": 4.84, "PBEsol": 4.82, "rev-vdW-DF2": 4.61}, {"member": "3 atoms", "note": "Its flat form's atoms differ in height by 1.6 Å, so that form isn't a level layer. A reacted structure lies 1.7 eV lower in r²SCAN+rVV10. Its own record lists doubts.", "r²SCAN+rVV10": 3.83, "PBEsol": 3.71, "rev-vdW-DF2": 3.59}, {"member": "4 atoms", "note": "Its flat form's atoms differ in height by 1.2 Å, so that form isn't a level layer. A reacted structure lies 1.9 eV lower in r²SCAN+rVV10. Its own record lists doubts.", "r²SCAN+rVV10": 3.41, "rev-vdW-DF2": 3.17}, {"member": "5 atoms", "note": "Its flat form's atoms differ in height by 1.7 Å, so that form isn't a level layer. A reacted structure lies 1.5 eV lower in r²SCAN+rVV10. Its own record lists doubts.", "r²SCAN+rVV10": 3.04, "rev-vdW-DF2": 2.82}, {"member": "6 atoms", "note": "Its flat form's atoms differ in height by 1.5 Å, so that form isn't a level layer. A reacted structure lies 2.6 eV lower in r²SCAN+rVV10. Its own record lists doubts.", "r²SCAN+rVV10": 2.87, "PBEsol": 2.79, "rev-vdW-DF2": 2.66}], "agreement": {"margin": 0.04, "all methods": {"on_each_member's_sign": {"agree": 5, "disagree": 0}, "on_each_pair's_order": {"agree": 10, "disagree": 0}}, "rev-vdW-DF2 against r²SCAN+rVV10": {"on_each_member's_sign": {"agree": 5, "disagree": 0}, "on_each_pair's_order": {"agree": 10, "disagree": 0}, "mean_difference": -0.228, "mean_absolute_difference_as_percent_of_the_mean_size": 6.3, "mean_absolute_difference_in_changes_between_members_as_percent_of_their_mean_size": 1.7}, "PBEsol against r²SCAN+rVV10": {"on_each_member's_sign": {"agree": 3, "disagree": 0}, "on_each_pair's_order": {"agree": 3, "disagree": 0}, "mean_difference": -0.0733, "mean_absolute_difference_as_percent_of_the_mean_size": 1.9, "mean_absolute_difference_in_changes_between_members_as_percent_of_their_mean_size": 5.1}}}]}